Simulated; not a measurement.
{"series": "H at the Σ5 (210)[001] symmetric tilt boundary of fcc metals", "what_changes": "the host", "about": "These values are gathered from the members' own records, and the series may have further members that aren't given here. A pair of members is compared in the methods that have both. The methods disagree on it if two put it in opposite orders, each by more than any stated margin, and it's otherwise too close to tell if one is within that margin. Signs are counted likewise. A percentage is null where the mean size is within the margin. Agreement between methods doesn't show that they're right.", "quantities": [{"quantity": "segregation energy, in eV: the guest's lowest form at the boundary less its lowest in the bulk, so negative where it's bound", "methods_and_checks": [{"for": ["Al", "Cu", "Rh", "Ag", "Ir", "Au"], "about": "r²SCAN relaxations, from a learned potential's search, with the other methods as single points on those structures, scaled to their own lattices. They're at 0 K, with one guest in a small periodic cell. In our tests on 14 cases in metals, twice the area moved the lowest segregation energy by 0.04 eV on average (6% of the mean size, and at most 0.20 eV), and the change in the work of separation by 0.05 eV on average (5% of the mean size, and at most 0.39 eV). Harder searches on other potentials found a form over 0.05 eV lower, in the bulk or at the boundary, in none of 40 random cases, and on the faces in 1 of 40. This sort missed its lab check, of segregation energies in metals. Differences between guests' enthalpies in one metal were off by 0.43 eV, or 139% of their measured size. The median of three of our higher-energy boundaries stood for a polycrystal. Ours is the lowest site's energy at 0 K, while a measurement is made hot, and averages over many sites."}, {"for": ["Ni"], "about": "In our tests on 14 cases in metals, twice the area moved the lowest segregation energy by 0.04 eV on average (6% of the mean size, and at most 0.20 eV), and the change in the work of separation by 0.05 eV on average (5% of the mean size, and at most 0.39 eV). Harder searches on other potentials found a form over 0.05 eV lower, in the bulk or at the boundary, in none of 40 random cases, and on the faces in 1 of 40. This sort missed its lab check, of segregation energies in metals. Differences between guests' enthalpies in one metal were off by 0.43 eV, or 139% of their measured size. The median of three of our higher-energy boundaries stood for a polycrystal. Ours is the lowest site's energy at 0 K, while a measurement is made hot, and averages over many sites."}], "members": [{"member": "Al", "r²SCAN": -0.36, "PBEsol": -0.29, "RPBE": -0.29}, {"member": "Ni"}, {"member": "Cu", "r²SCAN": -0.28, "PBEsol": -0.26, "RPBE": -0.21}, {"member": "Rh", "r²SCAN": -0.46, "PBEsol": -0.47, "RPBE": -0.39}, {"member": "Ag", "note": "In PBEsol, at the boundary, there's no value. Another form or spin state lies over 0.05 eV below r²SCAN's lowest there, in that method.", "r²SCAN": -0.14, "RPBE": -0.14}, {"member": "Ir", "r²SCAN": -0.9, "PBEsol": -0.88, "RPBE": -0.82}, {"member": "Au", "r²SCAN": -0.38, "PBEsol": -0.38, "RPBE": -0.35}]}, {"quantity": "change in the ideal work of separation, in eV for each guest, when the boundary is parted into two free faces, with the guest in its lowest form on or just under either face", "methods_and_checks": [{"for": ["Al", "Cu", "Rh", "Ag", "Ir", "Au"], "about": "r²SCAN relaxations, from a learned potential's search, with the other methods as single points on those structures, scaled to their own lattices. They're at 0 K, with one guest in a small periodic cell. In our tests on 14 cases in metals, twice the area moved the lowest segregation energy by 0.04 eV on average (6% of the mean size, and at most 0.20 eV), and the change in the work of separation by 0.05 eV on average (5% of the mean size, and at most 0.39 eV). Harder searches on other potentials found a form over 0.05 eV lower, in the bulk or at the boundary, in none of 40 random cases, and on the faces in 1 of 40. This sort passed its lab check, of the sign of a guest's effect on cohesion in metals. Most of those measurements are loose, and the size of the change is unchecked."}, {"for": ["Ni"], "about": "In our tests on 14 cases in metals, twice the area moved the lowest segregation energy by 0.04 eV on average (6% of the mean size, and at most 0.20 eV), and the change in the work of separation by 0.05 eV on average (5% of the mean size, and at most 0.39 eV). Harder searches on other potentials found a form over 0.05 eV lower, in the bulk or at the boundary, in none of 40 random cases, and on the faces in 1 of 40. This sort passed its lab check, of the sign of a guest's effect on cohesion in metals. Most of those measurements are loose, and the size of the change is unchecked."}], "members": [{"member": "Al", "r²SCAN": -0.53, "PBEsol": -0.34, "RPBE": -0.52}, {"member": "Ni"}, {"member": "Cu", "r²SCAN": -0.44, "PBEsol": -0.37, "RPBE": -0.37}, {"member": "Rh", "note": "In r²SCAN, on the faces, the cell without the guest is magnetic, which may be an artefact.", "r²SCAN": -0.43, "PBEsol": -0.33, "RPBE": -0.37}, {"member": "Ag", "note": "In PBEsol, at the boundary, there's no value. Another form or spin state lies over 0.05 eV below r²SCAN's lowest there, in that method.", "r²SCAN": -0.41, "RPBE": -0.33}, {"member": "Ir", "note": "So its faces are metastable, and the value of a guest that disturbs them is unsure by up to about 0.5 eV.", "r²SCAN": -0.95, "PBEsol": -0.82, "RPBE": -0.85}, {"member": "Au", "r²SCAN": -0.56, "PBEsol": -0.55, "RPBE": -0.47}]}]}